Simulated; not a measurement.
{"formula": "La5Ru3Ge2", "space_group": "I2_13", "property": "plasma frequency and Fermi velocity", "method": {"name": "r²SCAN", "program": "The DFT code and BoltzTraP2 26.3.1", "known_error": "In our tests on 28 metals, its plasma frequencies missed the measured ones by 13% in the median and were mostly too high, most of all in the magnets Fe and FeSn, at 1.7 and 2.6 times the measured."}, "notes": ["BoltzTraP2 interpolated the bands from 1269 irreducible k-points. The sums over the Fermi surface are at 300 K, without spin–orbit coupling. The plasma frequency is Drude's, unscreened. All electrons are taken to have one mean free path λ, which isn't calculated. Correlations that make electrons heavier are left out."], "structure": {"cell": {"a": 9.89}, "sites": [["La", "8a", 0.1084, 0.1084, 0.1084], ["La", "12b", 0.4484, 0, 0.25], ["Ru", "12b", 0.8651, 0, 0.25], ["Ge", "8a", 0.2963, 0.2963, 0.2963]], "relaxed_in": "r²SCAN", "starting_structure": "a guess, made by putting other elements into another crystal's structure, and relaxing or resizing it with learned potentials"}, "values": {"plasma_frequency_eV": 1.72, "rms_fermi_velocity_1e5_m_per_s": 1.58, "resistivity_times_mean_free_path_1e-16_ohm_m2": 30.1}, "ground_state": {"method": "r²SCAN", "program": "dft", "energy_above_hull_meV_per_atom": 9, "magnetic_order": "none"}, "notes_on_the_results": {"notes": ["On their own k-mesh, these sums have 1.10 states per eV and atom at the Fermi level."]}, "run_times": {"this_property": ["r²SCAN single point with band energies, 12 runs (20 atoms, 5×5×5 k-mesh): from 19 s (bands at 18 k-points) to 3.0 min (bands at 635 k-points) on 16 vCPUs, summing to 22 min.", "BoltzTraP2, band interpolation and Boltzmann transport, 6 runs (20 atoms, 12 bands): from 3 s (18 irreducible k-points) to 26 s (1,269 irreducible k-points) on 4 vCPUs (AMD EPYC), summing to 50 s.", "Together these used 6.0 vCPU-hours."]}}